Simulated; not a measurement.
{"formula": "KCePo2", "space_group": "R-3m", "property": "magnetic ground state among collinear orders", "method": {"name": "r²SCAN+rVV10", "program": "dft", "known_error": "On compounds of Ce, Yb and the actinides in our tests, it told rightly whether a magnet has a net moment or is an antiferromagnet in 29 of 41, and gave moments to 30 of 43 that have no magnetic order."}, "notes": ["The moments are spins alone, and a site's is that within a sphere whose radius is about 0.4 of its atom's shortest bond.", "The values with spin–orbit coupling rest on a further run, with no atom moved and the spins started along c. All the others leave it out. A small change in Ce's spin doesn't show that the coupling matters little.", "Nearly all the compounds of Po from which the hull is built are copies of like elements' compounds, so a missing competing phase is likelier than usual.", "r²SCAN leaves the 4f electron of trivalent Ce at the Fermi level, which can make an insulator a metal. A partly filled 4f shell has several states in r²SCAN, and a calculation can end in one that is up to 0.1 eV per atom above the lowest.", "The moment on Ce is the spin alone, without the orbital moment, which opposes the spin and is usually larger."], "caution": "Some of these results are doubtful; see the notes after them.", "structure": {"cell": {"a": 4.735, "c": 24.758}, "sites": [["K", "3a", 0, 0, 0], ["Ce", "3b", 0, 0, 0.5], ["Po", "6c", 0, 0, 0.2403]], "relaxed_in": "r²SCAN+rVV10", "starting_structure": "a guess, made by putting other elements into another crystal's structure, with its cell estimated from like compounds, by learned potentials and a fit to DFT's volumes"}, "values": {"magnetic_order": "antiferromagnetic", "kind_of_order_is_decided_in_this_method": false, "net_moment_μB_per_formula_unit": 0.0, "site_moments_μB": {"Ce": [1.06, -1.06]}, "with_spin_orbit": {"sizes_of_spin_moments_μB": {"Ce": 1.06}}, "without_it_on_the_same_k_points": {"sizes_of_spin_moments_μB": {"Ce": 1.06}}, "list_of_orders": [{"order": "the ground state's order (spins opposed in 2/3 of the Ce–Ce pairs at 4.71 Å and 1/3 at 8.73 Å)", "energy_meV_per_magnetic_atom": -280}, {"order": "spins opposed in 2/3 of the Ce–Ce pairs at 4.71 Å and 2/3 at 8.73 Å", "energy_meV_per_magnetic_atom": -280}, {"order": "parallel spins", "energy_meV_per_magnetic_atom": 0}, {"order": "spins opposed in none of the Ce–Ce pairs at 4.71 Å and all at 8.73 Å", "energy_meV_per_magnetic_atom": 0.0}]}, "ground_state": {"method": "r²SCAN+rVV10", "program": "dft", "energy_above_hull_meV_per_atom": 0}, "notes_on_the_results": {"notes": ["By their coarse meshes of k-points, the list's energies can be several meV off.", "The magnetic order is undecided, since the states that were compared may fill their orbitals differently. The values are for the one that ends lowest. Spins are opposed in 2/3 of the Ce–Ce pairs at 4.74 Å. The spins form alternating (101) layers, 4.0 Å apart.", "This is the lowest state found from five collinear starts. The list's distances and energies, per Ce, are from rougher runs with fewer k-points, on the structure relaxed from parallel spins. With the two compared states relaxed and with the full k-points, this state lies 283 meV per Ce below parallel spins. The list leaves out the state without moments, which lies at +406. In the list, the states at 0 and 0.0 are metals.", "In our runs on such 4f spins, the parallel order and the best opposed one mostly lie within a few meV, so a difference this large probably comes from another filling of the 4f orbitals. So the order is in doubt.", "Beside the open 4f shell of trivalent Ce, the gap in r²SCAN+rVV10 usually opens at the 4f levels, and one of this size was typically a third of HSE06's in our tests."]}}